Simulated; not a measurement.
{"material": "Fdd2 Y₃Ge₅(010) on C2/c Ta₂O₅(100)", "family": "metals on semiconductors and insulators", "design": {"substrate": "Ta2O5", "film": "Y3Ge5", "fit": 1}, "method": "One abrupt interface between two stoichiometric slabs in vacuum, at 0 K, with the film strained to the substrate. Indices are on the axes of each space group's standard setting. Each crystal was relaxed beforehand in r²SCAN+rVV10 in VASP. The learned potential PET-MAD ranked its faces and endings, and with D3 chose the arrangement, and but for magnetic metals and some other magnets set the film's thinning and inner displacements and each slab's far face, which DFT holds as they are. r²SCAN+rVV10 in our DFT code (PAW, 480 eV, dipole correction) relaxed up to 6 Å on each side of the interface, and the same atoms of each slab alone, for up to three pairs of endings. The values are those of the pair with the highest work of separation less the cost of its two cuts, which is the potential's less what the bare slabs gain in DFT. Band edges are those of the unstrained bulk crystals in HSE06, plus any spin–orbit shift from r²SCAN in VASP, lined up by the atoms' potentials in each slab's middle, and followed to the interface along any field there.", "check_against_measurements": {"summary": "The barriers were compared with published measurements on 249 pairs, whatever face was measured and with a pair's two barriers related by its measured gap, and were 0.45 eV off for electrons and 0.53 for holes (root mean square), with the largest misses on wide gaps. Their differences between two substrates under one metal beat predicting none, though for electrons only narrowly without the gaps of over 5 eV, but those between two metals on one substrate didn't: they were 0.44 eV off against 0.38, though 70% of those measured at 0.2 eV or more had the right sign. The works were compared with those of 62 pairs, mostly from liquid drops on ceramics or glass and then raised by 28% (the median by which the solid metals' calculated surface energies exceed their liquids' measured surface tensions), and were 0.76 J/m² too high on average, most of all on nitrides, SiC and diamond, and their differences were worse than predicting none (1.04 against 0.54 J/m²). The dipole is unchecked. Where two metals' barriers were calculated to differ by 0.65 eV or more, the measured difference was typically a third of that, so a ranking of metals is the calculation's, and may not hold in real contacts. The 25 electron barriers that were calculated at 0.6 eV or less, with 1.5 eV or more for holes, were 0.5 eV too low on average. About a fifth of the library was added after this comparison: most of its magnets, ordered alloys and semimetals, every crystal of over 24 atoms, and those with Pr, Nd or a noble gas. Eleven electron barriers with those metals, seven of them Cr's, were then 0.77 eV off, or 0.43 without Cr on BN, which was 2.2 eV too low. Three more were stopped unfinished.", "properties": {"electron barrier": {"bar": "missed, with an error in a change of substrate of 0.63 eV, against a bar of 0.40 and 1.31 for predicting no change", "least_change_taken_as_resolved": "0.65 eV"}, "hole barrier": {"bar": "missed, with an error in a change of substrate of 0.80 eV, against a bar of 0.40 and 1.71 for predicting no change", "least_change_taken_as_resolved": "0.8 eV"}}, "failed": {"a barrier's change between two metals on one substrate": "an error of 0.44 eV, against a bar of 0.40 and 0.38 for predicting no change", "work of separation": "an error in a change of 1.04 J/m², against a bar of 0.45 and 0.54 for predicting no change"}}, "known_limit": "Against measurements of liquid metals on crystals with a gap, this method's works of separation did worse than predicting no change. They are those of ideal, clean faces, and can be many times the measured ones, above all on diamond, SiC and nitrides. Our DFT code often warns that a k-mesh, which is shifted off Γ, lacks the crystal's symmetry. For 107 bulk crystals with that warning, the HSE06 gaps were within 0.1 eV of VASP's. Its effect on the slabs is untested.", "warnings": ["This is the B form of Ta₂O₅, which is made under pressure, and not the form of usual films.", "Nothing tests how far the two crystals would react in time, or whether this interface could be grown. Other faces, endings or oxygen contents can give very different values."], "caution": "Some of these results are doubtful; see the notes after them.", "substrate": {"formula": "Ta2O5", "space_group": "C2/c", "lattice_lengths_A": [12.798, 4.838, 5.511], "face": "(100)", "cells_in_the_ending": 1, "outer_planes_before_relaxing": "O₂, Ta₂ at 0.8 Å, O₂ at 1.2 Å, O₂ at 2.5 Å", "on_the_relaxed_bare_face": "each element's outermost atom lies at a depth of 0.0 Å for O and 0.8 Å for Ta", "hse06_gap_eV": 4.69, "r2scan_rvv10_gap_without_spin_orbit_coupling_eV": 3.68, "spin_orbit_coupling_included": true, "bare_ionisation_energy_eV": 8.88, "bare_electron_affinity_eV": 4.2}, "film": {"formula": "Y3Ge5", "space_group": "Fdd2", "lattice_lengths_A": [5.744, 17.311, 13.691], "face": "(010)", "cells_in_the_ending": 1, "outer_planes_before_relaxing": "YGe, Ge at 1.1 Å, YGe at 1.5 Å, YGe at 2.9 Å", "on_the_relaxed_bare_face": "each element's outermost atom lies at a depth of 0.0 Å for Ge and 0.3 Å for Y", "note": "The lattice lengths are the unstrained crystal's, and the bare levels the strained film's.", "bare_work_function_eV": 3.56}, "fit": "2 cells of Y₃Ge₅(010) on 3 of Ta₂O₅(100), with [10-1] along [011], in 80.0 Å² and 174 atoms; the film is strained by +4.8% and −3.0% in the plane and −0.1% along its normal", "values": {"electron_barrier_eV": 0.35, "hole_barrier_eV": 4.34, "work_of_separation_J_per_m2": 1.29, "shortest_distance_across_A": 2.21, "interface_dipole_eV": -0.98}, "standard_errors": {}, "definitions": {"electron_barrier_eV": "The substrate's conduction edge less the Fermi level.", "hole_barrier_eV": "The Fermi level less the substrate's valence edge.", "work_of_separation_J_per_m2": "The energy to part the interface into two relaxed slabs, with the film still strained.", "shortest_distance_across_A": "The shortest distance between an atom of the substrate and one of the film.", "interface_dipole_eV": "How far joining raises the film's levels against the substrate's, from where a common vacuum level puts them."}, "search": ["the learned potential PET-MAD, with D3's dispersion, relaxed 32 placings of 2 pairs of endings, and has a work of separation of 1.37 J/m² for this one", "Ta₂O₅ ends, before relaxing and in one cell of its face, in O₂, Ta₂ at 0.8 Å, O₂ at 1.2 Å, O₂ at 2.5 Å", "Y₃Ge₅ ends, before relaxing and in one cell of its face, in YGe, Ge at 1.1 Å, YGe at 1.5 Å, YGe at 2.9 Å"], "other_endings": ["in the same DFT with Y₃Ge₅ ending in Ge, YGe at 0.4 Å, YGe at 1.7 Å, Ge at 2.1 Å, which ranks 0.42 J/m² behind: electron barrier 0.33 eV, hole barrier 4.35 eV, dipole −0.70 eV and work of separation 0.86 J/m², with a bare work function of 3.83 eV for Y₃Ge₅ and Y–O nearest across (its joined cell's furthest atom, of O, moved 0.90 Å; less sure, for charge in r²SCAN's own bands)"], "bonding": "shortest distance across 2.21 Å (Y–O, the film's atom first); contacts within 1.17 times their covalent radii and 0.7 Å of both atoms' shortest: Y–O 8.8 per nm² at 2.21–2.54 Å, Ge–Ta 5.0 per nm² at 2.91–2.99 Å", "structure": {"cell_A": [[4.838, 5.511, 0.0], [-9.676, 5.511, 0.0], [0.0, 0.0, 44.8]], "symbols": "O O Ta Ta O O O O O O Ta Ta O O O O Ta Ta O O O O O O Ta Ta O O O O Ta Ta O O O O O O Ta Ta O O O O Ta Ta O O O O O O Ta Ta O O O O Ta Ta O O O O O O Ta Ta O O O O Ta Ta O O O O O O Ta Ta O O O O Ta Ta O O O O O O Ta Ta O O O O Ta Ta O O O O O O Ta Ta O O O O Ta Ta O O O O O O Ta Ta O O Ge Y Ge Ge Y Ge Y Ge Ge Y Ge Ge Y Ge Y Ge Ge Y Ge Ge Y Ge Y Ge Ge Y Ge Ge Y Ge Y Ge Ge Y Ge Ge Y Ge Y Ge Ge Y Ge Ge Y Ge Y Ge", "substrate_atoms": 126, "positions_from_the_learned_potential_A": [[-4.7, 10.65, 7.06], [-0.15, 7.9, 7.06], [-3.76, 9.16, 7.87], [-1.08, 6.4, 7.87], [-2.57, 7.63, 7.87], [-7.12, 4.88, 7.87], [-0.5, 6.5, 9.66], [-4.35, 9.25, 9.66], [-2.14, 8.37, 11.0], [-2.7, 5.62, 11.0], [-1.19, 6.85, 11.39], [-3.64, 9.61, 11.39], [-5.19, 5.05, 12.21], [-4.49, 7.8, 12.21], [-2.07, 6.73, 13.31], [-2.77, 9.49, 13.31], [-6.07, 4.94, 14.13], [-3.61, 7.7, 14.13], [-5.11, 3.41, 14.52], [-4.56, 6.17, 14.52], [-2.88, 8.06, 15.86], [-6.8, 5.3, 15.86], [-4.56, 9.95, 17.21], [-0.27, 7.19, 17.21], [-3.61, 8.42, 17.59], [-1.23, 5.66, 17.59], [-2.77, 6.63, 18.41], [-2.07, 9.39, 18.41], [-4.5, 8.3, 19.54], [-0.36, 5.56, 19.55], [-3.62, 6.5, 20.28], [-6.01, 3.77, 20.36], [-7.56, 4.97, 20.74], [-2.11, 7.74, 20.73], [-5.32, 4.24, 22.14], [-4.34, 6.82, 22.06], [-2.6, 5.75, 24.13], [-2.71, 8.85, 23.17], [-6.02, 4.34, 23.91], [-3.62, 7.38, 23.7], [-0.39, 8.17, 24.43], [-9.47, 5.42, 24.44], [0.14, 5.14, 7.06], [-4.99, 7.9, 7.06], [1.07, 3.65, 7.87], [-5.92, 6.4, 7.87], [-7.41, 7.63, 7.87], [2.56, 4.88, 7.87], [-5.33, 6.5, 9.66], [0.49, 3.74, 9.66], [-6.98, 8.37, 11.0], [-7.54, 5.62, 11.0], [-6.03, 6.85, 11.39], [1.2, 4.09, 11.39], [-5.19, 10.56, 12.21], [0.35, 2.29, 12.21], [-6.91, 6.73, 13.31], [2.07, 3.98, 13.31], [3.61, 4.94, 14.13], [1.23, 2.19, 14.13], [-5.11, 8.93, 14.52], [0.27, 0.66, 14.52], [1.96, 2.55, 15.86], [2.88, 5.3, 15.86], [0.27, 4.44, 17.21], [-5.11, 7.19, 17.21], [1.23, 2.91, 17.59], [-6.07, 5.66, 17.59], [-7.6, 6.63, 18.41], [2.77, 3.88, 18.41], [0.35, 2.82, 19.54], [-5.19, 5.56, 19.54], [-8.47, 6.46, 20.21], [-6.09, 9.21, 20.24], [2.11, 4.96, 20.7], [-6.99, 7.71, 20.76], [-5.41, 9.75, 22.0], [0.35, 1.38, 21.93], [-7.05, 5.98, 23.67], [1.99, 3.21, 23.52], [3.59, 4.22, 23.7], [1.07, 1.53, 23.6], [-5.23, 8.15, 24.33], [-0.03, 5.39, 24.93], [-4.7, 5.14, 7.06], [-0.15, 2.39, 7.06], [-3.76, 3.65, 7.87], [-1.08, 0.89, 7.87], [-2.57, 2.12, 7.87], [-2.28, 4.88, 7.87], [-0.5, 0.99, 9.66], [-4.35, 3.74, 9.66], [-2.14, 2.86, 11.0], [2.14, 5.62, 11.0], [-1.19, 1.34, 11.39], [-3.64, 4.09, 11.39], [-0.35, 5.05, 12.21], [0.35, 7.8, 12.21], [-2.07, 1.22, 13.31], [-2.77, 3.98, 13.31], [-1.23, 4.94, 14.13], [-3.61, 2.19, 14.13], [-0.27, 3.41, 14.52], [0.27, 6.17, 14.52], [-2.88, 2.55, 15.86], [-1.96, 5.3, 15.86], [-4.56, 4.44, 17.21], [-0.27, 1.68, 17.21], [-3.61, 2.91, 17.59], [3.61, 5.66, 17.59], [2.07, 6.63, 18.41], [-2.07, 3.88, 18.41], [-4.49, 2.81, 19.57], [4.48, 5.54, 19.51], [1.2, 6.5, 20.31], [-1.21, 3.75, 20.32], [-2.71, 4.97, 20.72], [-2.14, 2.23, 20.73], [-0.64, 4.18, 22.19], [0.53, 6.68, 22.15], [2.53, 5.78, 24.3], [-2.72, 2.98, 23.39], [-1.27, 4.15, 23.95], [1.04, 7.04, 23.92], [-0.36, 2.52, 24.56], [-5.2, 5.31, 25.42], [-2.78, 2.7, 37.74], [4.42, 5.75, 37.49], [-0.48, 3.35, 37.62], [1.8, 6.11, 36.35], [2.02, 3.05, 36.15], [-0.5, 5.41, 35.93], [-1.67, 2.95, 34.73], [3.66, 5.41, 34.72], [0.94, 2.07, 33.64], [0.84, 5.66, 33.32], [-4.26, 3.43, 33.25], [-0.63, 3.43, 31.95], [-2.77, 5.67, 31.86], [-2.68, 2.06, 31.56], [2.03, 2.9, 30.41], [0.29, 5.35, 30.34], [2.98, 5.46, 29.23], [-1.43, 2.94, 29.09], [-1.87, 5.94, 29.1], [-4.16, 3.39, 28.09], [0.61, 5.45, 27.14], [1.16, 2.43, 27.33], [-0.82, 0.75, 26.21], [-2.61, 2.89, 26.35], [-5.2, 8.21, 37.74], [-2.84, 5.75, 37.49], [-2.9, 8.86, 37.62], [-5.46, 6.11, 36.35], [-5.24, 3.05, 36.15], [-7.75, 5.41, 35.93], [-4.09, 8.46, 34.73], [-3.6, 5.41, 34.72], [-1.48, 7.58, 33.64], [-6.41, 5.66, 33.32], [3.0, 3.43, 33.25], [-3.05, 8.94, 31.95], [4.48, 5.67, 31.86], [-5.1, 7.57, 31.56], [-0.48, 8.33, 30.56], [-7.09, 5.31, 30.37], [-4.52, 5.61, 29.43], [-4.0, 8.56, 29.02], [-9.04, 6.11, 29.01], [-6.4, 9.14, 27.37], [-6.57, 5.42, 27.26], [-1.33, 7.75, 27.49], [-3.19, 5.65, 26.4], [-3.2, 8.62, 26.23]], "relaxed_positions_A": [[-4.7, 10.65, 7.06], [-0.15, 7.9, 7.06], [-3.76, 9.16, 7.87], [-1.08, 6.4, 7.87], [-2.57, 7.63, 7.87], [-7.12, 4.88, 7.87], [-0.5, 6.5, 9.66], [-4.35, 9.25, 9.66], [-2.14, 8.37, 11.0], [-2.7, 5.62, 11.0], [-1.19, 6.85, 11.39], [-3.64, 9.61, 11.39], [-5.19, 5.05, 12.21], [-4.49, 7.8, 12.21], [-2.07, 6.73, 13.31], [-2.77, 9.49, 13.31], [-6.07, 4.94, 14.13], [-3.61, 7.7, 14.13], [-5.11, 3.41, 14.52], [-4.56, 6.17, 14.52], [-2.88, 8.06, 15.86], [-6.8, 5.3, 15.86], [-4.56, 9.95, 17.21], [-0.27, 7.19, 17.21], [-3.61, 8.42, 17.59], [-1.23, 5.66, 17.59], [-2.77, 6.63, 18.41], [-2.07, 9.39, 18.41], [-4.51, 8.31, 19.52], [-0.36, 5.56, 19.53], [-3.63, 6.53, 20.31], [-5.99, 3.8, 20.42], [-7.56, 4.99, 20.71], [-2.14, 7.75, 20.72], [-5.37, 4.16, 22.15], [-4.37, 6.78, 22.05], [-2.52, 5.76, 24.1], [-2.72, 8.79, 23.15], [-6.05, 4.32, 24.05], [-3.64, 7.35, 23.71], [-0.34, 8.16, 24.44], [-9.46, 5.41, 24.43], [0.14, 5.14, 7.06], [-4.99, 7.9, 7.06], [1.07, 3.65, 7.87], [-5.92, 6.4, 7.87], [-7.41, 7.63, 7.87], [2.56, 4.88, 7.87], [-5.33, 6.5, 9.66], [0.49, 3.74, 9.66], [-6.98, 8.37, 11.0], [-7.54, 5.62, 11.0], [-6.03, 6.85, 11.39], [1.2, 4.09, 11.39], [-5.19, 10.56, 12.21], [0.35, 2.29, 12.21], [-6.91, 6.73, 13.31], [2.07, 3.98, 13.31], [3.61, 4.94, 14.13], [1.23, 2.19, 14.13], [-5.11, 8.93, 14.52], [0.27, 0.66, 14.52], [1.96, 2.55, 15.86], [2.88, 5.3, 15.86], [0.27, 4.44, 17.21], [-5.11, 7.19, 17.21], [1.23, 2.91, 17.59], [-6.07, 5.66, 17.59], [-7.6, 6.63, 18.41], [2.77, 3.88, 18.41], [0.35, 2.83, 19.52], [-5.2, 5.56, 19.52], [-8.49, 6.49, 20.24], [-6.08, 9.25, 20.28], [2.12, 4.98, 20.69], [-7.0, 7.73, 20.74], [-5.41, 9.71, 22.03], [0.36, 1.38, 21.94], [-7.03, 5.98, 23.64], [1.98, 3.21, 23.54], [3.58, 4.2, 23.76], [1.1, 1.51, 23.63], [-5.24, 8.14, 24.37], [0.01, 5.37, 24.96], [-4.7, 5.14, 7.06], [-0.15, 2.39, 7.06], [-3.76, 3.65, 7.87], [-1.08, 0.89, 7.87], [-2.57, 2.12, 7.87], [-2.28, 4.88, 7.87], [-0.5, 0.99, 9.66], [-4.35, 3.74, 9.66], [-2.14, 2.86, 11.0], [2.14, 5.62, 11.0], [-1.19, 1.34, 11.39], [-3.64, 4.09, 11.39], [-0.35, 5.05, 12.21], [0.35, 7.8, 12.21], [-2.07, 1.22, 13.31], [-2.77, 3.98, 13.31], [-1.23, 4.94, 14.13], [-3.61, 2.19, 14.13], [-0.27, 3.41, 14.52], [0.27, 6.17, 14.52], [-2.88, 2.55, 15.86], [-1.96, 5.3, 15.86], [-4.56, 4.44, 17.21], [-0.27, 1.68, 17.21], [-3.61, 2.91, 17.59], [3.61, 5.66, 17.59], [2.07, 6.63, 18.41], [-2.07, 3.88, 18.41], [-4.49, 2.81, 19.55], [4.48, 5.55, 19.49], [1.17, 6.54, 20.35], [-1.19, 3.78, 20.39], [-2.71, 4.98, 20.7], [-2.14, 2.24, 20.72], [-0.62, 4.18, 22.19], [0.52, 6.69, 22.14], [2.55, 5.8, 24.27], [-2.68, 3.02, 23.32], [-1.2, 4.19, 24.02], [1.14, 7.13, 23.9], [-0.36, 2.51, 24.56], [-5.09, 5.39, 25.35], [-2.68, 2.75, 37.74], [4.52, 5.8, 37.49], [-0.38, 3.4, 37.62], [1.9, 6.16, 36.35], [2.12, 3.1, 36.15], [-0.4, 5.46, 35.92], [-1.57, 3.0, 34.72], [3.76, 5.46, 34.71], [1.04, 2.12, 33.63], [0.94, 5.71, 33.31], [-4.16, 3.48, 33.24], [-0.53, 3.48, 31.94], [-2.67, 5.72, 31.85], [-2.58, 2.11, 31.55], [2.11, 2.93, 30.42], [0.29, 5.38, 30.33], [3.15, 5.44, 29.18], [-1.4, 2.99, 29.05], [-1.78, 6.02, 29.05], [-4.1, 3.5, 28.04], [0.72, 5.61, 27.17], [1.16, 2.53, 27.28], [-0.74, 0.74, 26.23], [-2.57, 2.87, 26.32], [-5.1, 8.26, 37.74], [-2.74, 5.8, 37.49], [-2.8, 8.91, 37.62], [-5.36, 6.16, 36.35], [-5.14, 3.1, 36.15], [-7.65, 5.46, 35.92], [-3.99, 8.51, 34.72], [-3.5, 5.46, 34.71], [-1.38, 7.63, 33.63], [-6.31, 5.71, 33.31], [3.1, 3.48, 33.24], [-2.95, 8.99, 31.94], [4.58, 5.72, 31.85], [-5.0, 7.62, 31.55], [-0.38, 8.38, 30.54], [-7.0, 5.37, 30.31], [-4.37, 5.69, 29.43], [-3.94, 8.64, 28.95], [-8.96, 6.21, 29.0], [-6.34, 9.08, 27.29], [-6.44, 5.65, 27.26], [-1.24, 7.85, 27.44], [-3.08, 5.71, 26.38], [-3.02, 8.86, 26.13]], "largest_force_eV_per_A": 0.048}, "notes_on_the_results": {"warnings": ["The joined cell has rearranged, moving an atom of Ge in Y₃Ge₅ by 1.8 Å, and another search could end elsewhere.", "The crystals have begun to react or mix, and the values include that. These atoms have lost at least half of their shortest bonds to their own crystal, and are bonded to the other: 1 O of Ta₂O₅ (from Ta to Y)."]}, "run_times": ["structure search with the learned potential PET-MAD and D3 (174 atoms): 505 s on 16 vCPUs (AMD EPYC).", "r²SCAN+rVV10 potentials and edges of a bulk crystal in our DFT code (14 atoms): 9 s on 16 vCPUs (Intel Xeon).", "HSE06 band edges of a bulk crystal in our DFT code (14 atoms): 10 s on 16 vCPUs (AMD EPYC).", "r²SCAN+rVV10 relaxation of a slab in our DFT code, 5 runs (48 to 174 atoms): 66 to 496 s each on 16 vCPUs (AMD EPYC, Intel Xeon).", "r²SCAN+rVV10 single point of a slab in our DFT code, 2 runs (174 atoms): 209 to 405 s each on 60 vCPUs (AMD EPYC, Intel Xeon).", "r²SCAN+rVV10 single point of a slab in our DFT code, 3 runs (48 to 126 atoms): 54 to 249 s each on 16 vCPUs (AMD EPYC, Intel Xeon)."]}